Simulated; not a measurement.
{"formula": "FrCu2F6", "space_group": "I4_1/amd", "property": "orbital make-up of the electronic states", "method": {"name": "r²SCAN, with Löwdin's projections of the states", "program": "our DFT code", "known_error": "In our tests on 61 crystals, our DFT code and VASP agreed within 0.05 eV on a centre and 1 point on a share nine times in ten, but another choice of orbitals often changes a share by 10 to 60% of itself, and typically moves a centre by 0.1 eV, or by 0.3 for an early metal's d and 0.7 for a metal's p."}, "notes": ["Our DFT code projects the states on free atoms' orbitals, made orthogonal by Löwdin's method, and our own script averages over energy, so counts and shares are approximate.", "A shell's centre is the mean energy of the middle 80% of its filled states, over all its element's atoms, and its marks are the means around their 10% and 90% points. Its count includes its share of the bonds, so a formally empty shell has one too.", "What a shell has below the lowest energy that is counted, as in the 2s bands of N, O and F, is left out, so its count can be short.", "Energies are from the Fermi level, and states are counted down to −12 eV. A shell may have gaps between its marks, so its centre is a mean and needn't be a level. Weight in a distant band can pull a mark far out, and the centre too.", "Densities of states are of both spins, and are converged to about 5%, except beside narrow peaks and in dips. Those at the Fermi level are averaged over about 0.1 eV, so beside a steep edge they take in its tail.", "The empty d shell of Fr isn't projected on, though those of Ca, Sr and Ba are. So the other atoms' figures take in part of that weight, and can read up to about a fifth higher than they would beside one of those three.", "The rest of the states lies in shells that aren't named, such as most elements' outer s, or in no orbital, as between the atoms. Most metals' empty p shells aren't projected on, so their neighbours' counts and shares take in part of that weight.", "The values leave out spin–orbit coupling.", "The remaining notes are on the crystal's structure and ground state.", "Nearly all the compounds of Fr from which the hull is built are copies of like elements' compounds, so a missing competing phase is likelier than usual.", "Without a U, r²SCAN can turn an insulating oxide or halide with moments into a metal.", "r²SCAN can give a metal moments that are too large, or that the real one lacks, and can choose the wrong order."], "structure": {"origin_choice": 2, "cell": {"a": 7.317, "c": 10.056}, "sites": [["Fr", "4a", 0, 0.75, 0.125], ["Cu", "8d", 0, 0, 0.5], ["F", "8e", 0, 0.25, 0.1806], ["F", "16g", 0.3116, 0.5616, 0.875]], "relaxed_in": "r²SCAN", "starting_structure": "a guess, made by putting other elements into another crystal's structure, with its cell estimated from like compounds, by learned potentials and a fit to DFT's volumes"}, "values": {"filled_shells": {"Cu 3d": {"electrons_per_atom": 8.9, "centre_eV": -3.78, "lower_mark_eV": -6.4, "upper_mark_eV": -1.8}, "F 2p": {"electrons_per_atom": 5.7, "centre_eV": -4.25, "lower_mark_eV": -6.6, "upper_mark_eV": -2.4}}, "states_at_the_fermi_level_per_eV_per_atom": 0.11, "mean_states_per_eV_per_atom_in_ranges_from_the_fermi_level": {"−1.5 to 0 eV": 0.13, "−0.3 to 0 eV": 0.12, "0 to 0.3 eV": 0.33, "0 to 1.5 eV": 0.22}, "shares_at_the_fermi_level_percent": {"Cu 3d": 65, "F 2p": 32, "the rest": 3}, "states_at_the_fermi_level_per_eV_per_atom_of_its_element": {"Cu 3d": 0.32, "F 2p": 0.052}}, "ground_state": {"method": "r²SCAN", "program": "our DFT code", "energy_above_hull_meV_per_atom": 0, "magnetic_order": "antiferromagnetic"}, "notes_on_the_results": {"notes": ["Within 1.5 eV of the Fermi level the density of states, per eV and atom and averaged over about 0.1 eV, is highest (0.85) at +0.35 eV. It stays above half of that from +0.23 to +0.58 eV. Within 1.5 eV of the Fermi level it is lowest (0.000) at the upper end of that range.", "The remaining notes are on the crystal's structure and ground state.", "The starting and relaxed structures are both distorted forms of one more symmetric crystal, but about different axes of it. The given structure, and any values by direction, are those of one domain of that distortion. A mixture of domains, or warmth, could average the distortion out."]}, "run_times": {"this_property": ["Our DFT code, r²SCAN single point with density of states (18 atoms, 6×6×6 k-mesh, 13×13×13 k-mesh for the density of states, spin-polarised): 16 min on 16 vCPUs (Intel Xeon)."]}}